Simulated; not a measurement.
{"material": "perovskite SrZrO₃ with 2 Hf for Zr in 8 formula units, with its cations in a quasi-random order, stress-free", "wanted": "its energy against competing phases", "series": ["perovskite SrMO₃ with 2 Hf for M in 8 formula units, with its cations in a quasi-random order, stress-free: M changes", "perovskite SrZrO₃ with n times 1 Hf for Zr, with its cations in a quasi-random order, stress-free: the share changes", "perovskite SrZrO₃ with 2 M for Zr in 8 formula units, with its cations in a quasi-random order, stress-free: M changes", "perovskite AZrO₃ with 2 Hf for Zr in 8 formula units, with its cations in a quasi-random order, stress-free: A changes"], "method": "Plane-wave PAW DFT in VASP 6.6.1 (a patched build, r10 and r13), at 0 K and without spin, in a neutral periodic cell, Sr₈Zr₆Hf₂O₂₄. It has a cutoff of 600 eV, mostly the GW potentials, a correction for Pulay stress, and 8 k-points, moved a quarter of a step off Γ. Its cations' order is the one in that cell whose pair correlations are nearest to a random alloy's. The learned potential PET-MAD searched for distortions from 34 shaken starts, and PBEsol relaxed its lowest minimum. As the cell repeats, its added Hf atoms form endless rows of sites under 4 Å apart. Each functional relaxed the atoms and the lattice itself, and went on downhill wherever a vibration at Γ was unstable, alone or with a strain, whose stiffness was taken from the learned potential. So only distortions with this cell's period were tried. Each other phase has its own search and relaxations, in a cell and on a k-mesh of its own. HSE06's energies are for the r²SCAN+rVV10 structures, as PBEsol's on a fine k-mesh plus the hybrid's change from it on a coarse one.", "definitions": "A formula unit is that of the undoped host, SrZrO₃, with its share of any added or missing atoms. Energies have no zero-point or thermal part, and no surfaces. A cell's framework is the bonds of the cations on Zr's sites, up to 1.3 times each one's mean length. The cell counts as its phase while it keeps most of the ideal framework's bonds, gains few others, and keeps roughly its shape, so it may be tilted, distorted, or rebuilt around a dopant. Coordinations are Hoppe's effective ones. Other compounds of these elements, which weren't tried, may lie lower.", "known_errors": ["These energies have no check against measurements for such oxides.", "In four cases, finer k-meshes moved these energies by up to 1.5 meV per formula unit (6% of that difference), and HSE06's by up to 4 meV (1% of that one).", "A doped cell is one arrangement, and not an average over them. So the arrangement, and the cell's shape, can decide the sign of a change, and of a trend with the share.", "The learned potential slightly favours polar forms. Of the first 135 cells that were searched again from another seed, two ended lower, by 1 and 4 meV per formula unit. "], "a_formula_unit_could_split_into": {"perovskite SrZrO₃": 0.75, "perovskite SrHfO₃": 0.25}, "its energy over the compounds into which it could split, in meV per formula unit": {"r²SCAN+rVV10": 1.3, "PBEsol": 0.5, "LDA": 0.6, "HSE06": -0.3, "methods_agree_on_the_sign": "too close to tell"}, "each_phase_in_r²SCAN+rVV10": {"perovskite": {"space_group": "P2_1/m", "a_b_c_A": [4.097, 4.097, 4.088], "volume_per_formula_unit_A3": 68.61, "mean_bond_A_and_coordination": {"Sr": [2.675, 7.9], "Hf": [2.082, 6.0], "Zr": [2.096, 6.0]}, "framework's_bonds": {"ideal": 48, "lost": 0, "new": 0}, "largest_shift_from_an_ideal_site_A": 0.46, "HSE06_gap_eV": 5.43}, "perovskite SrZrO₃": {"space_group": "Pnma", "a_b_c_A": [4.103, 4.103, 4.095], "volume_per_formula_unit_A3": 68.93, "mean_bond_A_and_coordination": {"Sr": [2.671, 7.8], "Zr": [2.097, 6.0]}, "framework's_bonds": {"ideal": 24, "lost": 0, "new": 0}, "largest_shift_from_an_ideal_site_A": 0.45, "HSE06_gap_eV": 5.35}, "perovskite SrHfO₃": {"space_group": "Pnma", "a_b_c_A": [4.078, 4.078, 4.071], "volume_per_formula_unit_A3": 67.69, "mean_bond_A_and_coordination": {"Sr": [2.687, 8.2], "Hf": [2.078, 6.0]}, "framework's_bonds": {"ideal": 24, "lost": 0, "new": 0}, "largest_shift_from_an_ideal_site_A": 0.41, "HSE06_gap_eV": 5.86}}, "run_times": ["a search with the learned potential PET-MAD, 3 runs (20 to 40 atoms): 61 to 101 s each on 16 vCPUs (AMD EPYC, Intel Xeon).", "PBEsol relaxation in VASP, 2 runs (40 atoms): 204 to 400 s each on 32 vCPUs (AMD EPYC).", "PBEsol forces on displaced atoms in VASP, 10 runs (40 atoms): 1,683 to 3,317 s each on 32 vCPUs (AMD EPYC, Intel Xeon).", "r²SCAN+rVV10 relaxation in VASP (40 atoms): 1,482 s on 32 vCPUs (AMD EPYC).", "PBEsol permittivity and Born charges by perturbation theory in VASP, 2 runs (40 atoms): 1,525 to 1,763 s each on 32 vCPUs (AMD EPYC).", "r²SCAN+rVV10 forces on displaced atoms in VASP, 7 runs (40 atoms): 771 to 1,545 s each on 32 vCPUs (AMD EPYC).", "LDA relaxation in VASP (40 atoms): 1,221 s on 32 vCPUs (Intel Xeon).", "LDA forces on displaced atoms in VASP, 2 runs (40 atoms): 230 to 1,215 s each on 32 vCPUs (Intel Xeon).", "r²SCAN+rVV10 relaxation under constant forces in VASP (40 atoms): 1,162 s on 32 vCPUs (Intel Xeon).", "r²SCAN+rVV10 levels on a fine mesh in VASP (40 atoms): 783 s on 32 vCPUs (AMD EPYC).", "PBEsol relaxation under constant forces in VASP (40 atoms): 493 s on 32 vCPUs (AMD EPYC).", "PBEsol levels on a fine mesh in VASP, 2 runs (40 atoms): 836 to 1,218 s each on 32 vCPUs (AMD EPYC, Intel Xeon).", "LDA permittivity and Born charges by perturbation theory in VASP (40 atoms): 1,331 s on 32 vCPUs (AMD EPYC).", "LDA relaxation under constant forces in VASP (40 atoms): 279 s on 32 vCPUs (AMD EPYC).", "LDA levels on a fine mesh in VASP (40 atoms): 409 s on 32 vCPUs (Intel Xeon).", "HSE06 single point in VASP, 3 runs (20 to 40 atoms): 479 to 1,298 s each on 32 vCPUs (AMD EPYC, Intel Xeon).", "dielectric-dependent hybrid single point in VASP (40 atoms): 1,170 s on 32 vCPUs (AMD EPYC).", "PBEsol relaxation in VASP, 4 runs (20 atoms): 110 to 218 s each on 16 vCPUs (AMD EPYC, Intel Xeon).", "PBEsol forces on displaced atoms in VASP, 4 runs (20 atoms): 451 to 791 s each on 16 vCPUs (AMD EPYC, Intel Xeon).", "r²SCAN+rVV10 relaxation in VASP, 2 runs (20 atoms): 877 to 967 s each on 16 vCPUs (AMD EPYC).", "PBEsol permittivity and Born charges by perturbation theory in VASP, 2 runs (20 atoms): 544 to 721 s each on 16 vCPUs (AMD EPYC).", "r²SCAN+rVV10 forces on displaced atoms in VASP, 4 runs (20 atoms): 690 to 811 s each on 16 vCPUs (AMD EPYC, Intel Xeon).", "LDA relaxation in VASP, 2 runs (20 atoms): 265 to 301 s each on 16 vCPUs (AMD EPYC).", "LDA forces on displaced atoms in VASP, 5 runs (20 atoms): 120 to 689 s each on 16 vCPUs (AMD EPYC).", "PBEsol levels on a fine mesh in VASP, 2 runs (20 atoms): 223 to 229 s each on 16 vCPUs (AMD EPYC)."]}